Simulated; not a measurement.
{"material": "Pnma NiSi(001) on Ia-3d Y₃Al₅O₁₂(110)", "family": "metals on semiconductors and insulators", "design": {"substrate": "Y3Al5O12", "film": "NiSi", "fit": 1}, "method": "One abrupt interface between two stoichiometric slabs in vacuum, at 0 K, with the film strained to the substrate. Indices are on the axes of each space group's standard setting. Each crystal was relaxed beforehand in r²SCAN+rVV10 in VASP. The learned potential PET-MAD ranked its faces and endings, and with D3 chose the arrangement, and but for magnetic metals and some other magnets set the film's thinning and inner displacements and each slab's far face, which DFT holds as they are. r²SCAN+rVV10 in our DFT code (PAW, 480 eV, dipole correction) relaxed up to 6 Å on each side of the interface, and the same atoms of each slab alone, for up to three pairs of endings. The values are those of the pair with the highest work of separation less the cost of its two cuts, which is the potential's less what the bare slabs gain in DFT. That pair's bare substrate is then looked up in a table, made once beforehand, of the slabs that this library's calculations relaxed for the same cut of that face. The lowest in the same cell and on the same k-mesh is taken, unless one on another mesh, or in a smaller cell that tiles this one, is clearly lower. Any with more paired anions is passed over. The table's slab is run as it stands, in this cell and on this k-mesh, and here it's 0.26 J/m² lower than the search's own. So the work of separation, the substrate's bare levels and the dipole are that slab's. The bare film is the search's own, and may not be its lowest. The field that carries the joined cell's band edges to the interface is still fitted with the search's own slab. Band edges are those of the unstrained bulk crystals in HSE06, plus any spin–orbit shift, lined up by the atoms' potentials in each slab's middle, and followed to the interface along any field there. The spin–orbit shifts of Y₃Al₅O₁₂ are from r²SCAN in VASP.", "check_against_measurements": {"summary": "The barriers were compared with published measurements on 249 pairs, whatever face was measured and with a pair's two barriers related by its measured gap, and were 0.45 eV off for electrons and 0.53 for holes (root mean square), with the largest misses on wide gaps. Their differences between two substrates under one metal beat predicting none, though for electrons only narrowly without the gaps of over 5 eV, but those between two metals on one substrate didn't: they were 0.44 eV off against 0.38, though 70% of those measured at 0.2 eV or more had the right sign. The works were compared with those of 62 pairs, mostly from liquid drops on ceramics or glass and then raised by 28% (the median by which the solid metals' calculated surface energies exceed their liquids' measured surface tensions), and were 0.76 J/m² too high on average, most of all on nitrides, SiC and diamond, and their differences were worse than predicting none (1.04 against 0.54 J/m²). The dipole is unchecked. Where two metals' barriers were calculated to differ by 0.65 eV or more, the measured difference was typically a third of that, so a ranking of metals is the calculation's, and may not hold in real contacts. The 25 electron barriers that were calculated at 0.6 eV or less, with 1.5 eV or more for holes, were 0.5 eV too low on average. About a fifth of the library was added after this comparison: most of its magnets, ordered alloys and semimetals, every crystal of over 24 atoms, and those with Pr, Nd or a noble gas. Eleven electron barriers with those metals, seven of them Cr's, were then 0.77 eV off, or 0.43 without Cr on BN, which was 2.2 eV too low. Three more were stopped unfinished.", "properties": {"electron barrier": {"bar": "missed, with an error in a change of substrate of 0.63 eV, against a bar of 0.40 and 1.31 for predicting no change", "least_change_taken_as_resolved": "0.65 eV"}, "hole barrier": {"bar": "missed, with an error in a change of substrate of 0.80 eV, against a bar of 0.40 and 1.71 for predicting no change", "least_change_taken_as_resolved": "0.8 eV"}}, "failed": {"a barrier's change between two metals on one substrate": "an error of 0.44 eV, against a bar of 0.40 and 0.38 for predicting no change", "work of separation": "an error in a change of 1.04 J/m², against a bar of 0.45 and 0.54 for predicting no change"}}, "known_limit": "Against measurements of liquid metals on crystals with a gap, this method's works of separation did worse than predicting no change. They are those of ideal, clean faces, and can be many times the measured ones, above all on diamond, SiC and nitrides.", "warnings": ["Only those faces of Y₃Al₅O₁₂ that have small cells were tried, so it may have one of lower energy.", "Nothing tests how far the two crystals would react in time, or whether this interface could be grown. Other faces, endings or oxygen contents can give very different values."], "caution": "Some of these results are doubtful; see the notes after them.", "substrate": {"formula": "Y3Al5O12", "space_group": "Ia-3d", "lattice_lengths_A": [11.98, 11.98, 11.98], "face": "(110)", "cells_in_the_ending": 1, "outer_planes_before_relaxing": "O, YAl at 0.4 Å, O₃ at 1.0 Å, Y₂Al₂O₄ at 1.6 Å (the cut goes through a plane of O₄, and leaves it partly filled, with O)", "on_the_relaxed_bare_face": "each element's outermost atom lies at a depth of 0.0 Å for O, 0.6 Å for Y and 0.7 Å for Al", "hse06_gap_eV": 6.25, "r2scan_rvv10_gap_without_spin_orbit_coupling_eV": 5.06, "spin_orbit_coupling_included": true, "bare_ionisation_energy_eV": 7.45, "bare_electron_affinity_eV": 1.2}, "film": {"formula": "NiSi", "space_group": "Pnma", "lattice_lengths_A": [5.109, 3.329, 5.567], "face": "(001)", "cells_in_the_ending": 1, "outer_planes_before_relaxing": "Si, Ni at 0.6 Å, Ni at 1.3 Å, Si at 1.9 Å", "on_the_relaxed_bare_face": "each element's outermost atom lies at a depth of 0.0 Å for Si and 0.7 Å for Ni", "note": "The lattice lengths are the unstrained crystal's, and the bare levels the strained film's.", "bare_work_function_eV": 4.59}, "fit": "6 cells of NiSi(001) on 1 of Y₃Al₅O₁₂(110), with [010] along [1-1-1], in 101.5 Å² and 320 atoms; the film is strained by +3.9% and −4.3% in the plane and −0.6% along its normal", "values": {"electron_barrier_eV": 1.99, "hole_barrier_eV": 4.26, "work_of_separation_J_per_m2": 1.89, "shortest_distance_across_A": 1.67, "interface_dipole_eV": 1.4}, "standard_errors": {}, "definitions": {"electron_barrier_eV": "The substrate's conduction edge less the Fermi level.", "hole_barrier_eV": "The Fermi level less the substrate's valence edge.", "work_of_separation_J_per_m2": "The energy to part the interface into two relaxed slabs, with the film still strained.", "shortest_distance_across_A": "The shortest distance between an atom of the substrate and one of the film.", "interface_dipole_eV": "How far joining raises the film's levels against the substrate's, from where a common vacuum level puts them."}, "search": ["the learned potential PET-MAD, with D3's dispersion, relaxed 32 placings, and has a work of separation of 2.22 J/m² for this one, against its own bare slabs", "Y₃Al₅O₁₂ ends, before relaxing and in one cell of its face, in O, YAl at 0.4 Å, O₃ at 1.0 Å, Y₂Al₂O₄ at 1.6 Å (the cut goes through a plane of O₄, and leaves it partly filled, with O)", "NiSi ends, before relaxing and in one cell of its face, in Si, Ni at 0.6 Å, Ni at 1.3 Å, Si at 1.9 Å"], "other_endings": [], "bonding": "shortest distance across 1.67 Å (Si–O, the film's atom first); contacts within 1.17 times their covalent radii and 0.7 Å of both atoms' shortest: Si–O 4.9 per nm² at 1.67–1.80 Å, Ni–Al 3.9 per nm² at 2.35–2.58 Å, Ni–Y 4.9 per nm² at 2.89–3.60 Å, Si–Y 2.0 per nm² at 2.90–3.47 Å", "structure": {"cell_A": [[10.375, 0.0, 0.0], [-3.458, 9.782, 0.0], [0.0, 0.0, 48.0]], "symbols": "O Y Al O O O Y Y Al Al O O O O O O O O Al Al Al Al O O O O O O O O Y Y Al Al O O O O Y Y Al Al O O O O Y Y Al Al O O O O O O O O Al Al Al Al O O O O O O O O Y Y Al Al O O O O Y Y Al Al O O O O Y Y Al Al O O O O O O O O Al Al Al Al O O O O O O O O Y Y Al Al O O O O Y Y Al Al O O O O Y Y Al Al O O O O O O O O Al Al Al Al O O O O O O O O Y Y Al Al O O O O Y Y Al Al O O O O Y Y Al Al O O O O O O O O Al Al Al Al O O O O O O O O Y Y Al Al O O O Y Al O Si Ni Ni Si Si Ni Ni Si Si Ni Ni Si Si Ni Ni Si Si Ni Ni Si Si Ni Ni Si Si Ni Ni Si Si Ni Ni Si Si Ni Ni Si Si Ni Ni Si Si Ni Ni Si Si Ni Ni Si Si Ni Ni Si Si Ni Ni Si Si Ni Ni Si Si Ni Ni Si Si Ni Ni Si Si Ni Ni Si Si Ni Ni Si Si Ni Ni Si Si Ni Ni Si Si Ni Ni Si Si Ni Ni Si Si Ni Ni Si Si Ni Ni Si Si Ni Ni Si Si Ni Ni Si Si Ni Ni Si Si Ni Ni Si Si Ni Ni Si", "substrate_atoms": 200, "positions_from_the_learned_potential_A": [[2.89, 2.3, 6.63], [6.27, 4.74, 6.98], [4.39, 2.21, 7.39], [6.03, 1.92, 6.73], [2.37, 5.06, 7.41], [-0.4, 4.88, 7.34], [1.13, 3.18, 7.5], [0.95, 6.58, 7.82], [4.17, 7.96, 8.03], [7.53, 1.71, 7.72], [9.15, 1.07, 7.62], [2.61, 8.51, 7.74], [7.46, 6.0, 8.08], [4.8, 3.78, 8.16], [4.73, 6.34, 7.96], [7.62, 3.45, 8.17], [0.26, 8.62, 8.7], [1.24, 1.22, 8.71], [10.16, 0.24, 8.91], [-1.57, 4.86, 8.76], [3.47, 4.93, 8.84], [1.76, 9.61, 8.95], [6.73, 1.01, 9.18], [5.3, 8.72, 9.09], [2.34, 3.56, 9.52], [-0.52, 6.25, 9.59], [-0.54, 3.62, 9.71], [2.37, 6.26, 9.69], [-2.57, 8.49, 9.78], [4.19, 1.4, 9.18], [6.21, 6.73, 9.82], [6.19, 3.14, 9.98], [2.49, 1.82, 9.75], [-0.86, 7.96, 9.85], [4.67, 4.9, 10.39], [7.5, 4.93, 10.42], [2.14, 9.02, 10.64], [9.82, 0.8, 10.63], [0.88, 4.87, 10.93], [7.76, 0.02, 11.06], [2.6, 7.35, 11.04], [9.49, 2.49, 10.99], [4.29, 7.56, 11.44], [7.8, 2.3, 11.46], [-0.49, 8.42, 11.56], [2.28, 1.38, 11.47], [4.28, 0.58, 12.07], [-2.61, 9.16, 11.99], [7.79, 5.51, 12.04], [4.31, 4.3, 12.01], [5.27, 2.79, 12.04], [6.8, 6.98, 12.07], [0.14, 3.12, 12.27], [1.59, 6.66, 12.27], [-0.89, 5.78, 12.41], [2.62, 4.0, 12.41], [5.65, 9.19, 12.93], [6.45, 0.59, 12.93], [6.92, 2.45, 13.1], [1.73, 2.45, 13.1], [5.19, 7.34, 13.1], [-0.0, 7.34, 13.1], [4.72, 5.48, 13.27], [7.38, 4.3, 13.27], [0.89, 8.89, 13.79], [0.84, 0.89, 13.79], [3.32, 1.77, 13.93], [-1.59, 8.01, 13.93], [8.51, 2.06, 14.1], [3.6, 7.72, 14.1], [-0.86, 4.28, 14.16], [2.59, 5.5, 14.16], [2.59, 9.17, 14.16], [9.51, 0.61, 14.16], [0.47, 6.26, 14.62], [1.26, 3.52, 14.62], [6.08, 7.16, 14.79], [6.02, 2.62, 14.79], [2.59, -0.0, 15.22], [6.05, 4.89, 15.22], [7.78, 7.34, 15.22], [4.32, 2.45, 15.22], [8.18, 5.67, 15.65], [3.92, 4.11, 15.65], [9.21, 0.08, 15.82], [2.9, 9.7, 15.82], [4.32, 7.95, 16.28], [7.78, 1.83, 16.28], [0.86, 3.06, 16.28], [0.86, 6.72, 16.28], [2.57, 6.26, 16.34], [-0.84, 3.52, 16.34], [4.02, 1.28, 16.51], [-2.29, 8.51, 16.51], [1.17, 1.36, 16.65], [0.56, 8.42, 16.65], [7.05, 3.83, 17.17], [5.05, 5.95, 17.17], [3.46, 4.89, 17.34], [5.19, -0.0, 17.34], [0.0, 0.0, 17.34], [-1.73, 4.89, 17.34], [-0.14, 5.95, 17.51], [1.87, 3.83, 17.51], [5.75, 8.42, 18.03], [6.35, 1.36, 18.03], [2.9, 8.51, 18.17], [9.21, 1.28, 18.17], [4.35, 3.52, 18.34], [7.75, 6.26, 18.34], [2.59, 1.83, 18.4], [-0.86, 7.95, 18.4], [6.05, 6.72, 18.4], [6.05, 3.06, 18.4], [-2.29, 9.7, 18.86], [4.02, 0.08, 18.86], [-1.26, 4.11, 19.03], [2.99, 5.67, 19.03], [4.32, 9.78, 19.46], [0.86, 4.89, 19.46], [-0.86, 2.45, 19.46], [2.59, 7.34, 19.46], [0.84, 2.62, 19.88], [0.89, 7.16, 19.88], [6.45, 3.52, 20.05], [5.65, 6.26, 20.05], [7.78, 5.5, 20.51], [4.32, 4.28, 20.51], [4.32, 0.61, 20.51], [-2.59, 9.17, 20.51], [-1.59, 7.72, 20.57], [3.32, 2.06, 20.57], [3.6, 8.01, 20.74], [8.51, 1.77, 20.74], [6.02, 0.89, 20.88], [6.08, 8.89, 20.88], [2.2, 4.3, 21.41], [-0.47, 5.48, 21.41], [-0.0, 7.34, 21.57], [5.19, 7.34, 21.57], [1.73, 2.45, 21.57], [6.92, 2.45, 21.57], [1.26, 0.59, 21.74], [0.47, 9.19, 21.74], [7.81, 3.99, 22.26], [4.29, 5.78, 22.28], [6.79, 6.66, 22.38], [5.32, 3.11, 22.39], [1.59, 6.97, 22.6], [0.14, 2.8, 22.58], [2.6, 9.13, 22.6], [9.5, 0.63, 22.62], [-0.85, 4.25, 22.61], [2.58, 5.51, 22.65], [7.37, 1.36, 23.1], [4.7, 8.39, 23.12], [2.63, 2.28, 23.24], [-0.87, 7.55, 23.28], [6.04, 4.88, 23.65], [2.55, 0.02, 23.62], [4.31, 2.47, 23.68], [-2.57, 7.31, 23.66], [4.66, 0.78, 24.1], [-2.99, 8.98, 24.08], [2.31, 5.01, 24.32], [-0.53, 4.83, 24.22], [0.93, 3.1, 24.81], [0.82, 6.71, 24.87], [4.31, 7.92, 24.77], [7.78, 1.81, 24.76], [9.48, 1.31, 24.82], [2.6, 8.38, 24.87], [7.43, 6.12, 24.91], [4.7, 3.6, 24.98], [4.6, 6.25, 25.2], [7.47, 3.5, 25.13], [0.26, 8.73, 25.94], [1.71, 1.0, 25.62], [-3.34, 9.77, 25.75], [-1.63, 4.89, 25.75], [3.41, 4.87, 25.87], [5.14, 0.02, 25.65], [6.71, 0.93, 25.91], [5.33, 8.69, 26.01], [2.55, 3.36, 26.36], [-0.77, 6.39, 26.29], [-0.48, 3.64, 26.46], [2.01, 5.91, 26.82], [-2.56, 8.44, 26.79], [4.44, 1.22, 27.01], [6.28, 6.76, 26.74], [6.05, 3.12, 26.85], [2.67, 1.76, 26.95], [-0.89, 7.94, 27.1], [4.7, 4.89, 27.33], [7.59, 4.97, 27.31], [-0.28, 0.91, 27.39], [7.88, 0.04, 27.72], [-0.87, 2.7, 27.82], [7.79, 2.22, 27.84], [1.15, 2.96, 41.37], [2.88, 4.38, 41.07], [2.88, 6.86, 40.44], [1.15, 5.4, 40.04], [2.88, 3.64, 38.9], [1.15, 2.15, 38.43], [1.15, 4.61, 37.77], [2.88, 6.12, 37.23], [1.15, 2.97, 36.23], [2.88, 4.49, 35.68], [2.88, 6.94, 35.02], [1.15, 5.42, 34.47], [2.92, 3.73, 33.52], [1.31, 2.18, 32.97], [1.21, 4.65, 32.31], [2.87, 6.15, 31.63], [1.32, 3.06, 30.82], [2.68, 4.6, 29.95], [3.08, 7.02, 29.49], [1.42, 5.8, 28.38], [1.15, 7.85, 41.37], [2.88, 9.27, 41.07], [6.34, 1.97, 40.44], [4.61, 0.51, 40.04], [2.88, 8.53, 38.9], [1.15, 7.04, 38.43], [1.15, 9.5, 37.77], [6.34, 1.23, 37.23], [1.15, 7.87, 36.23], [2.88, 9.38, 35.68], [6.34, 2.05, 35.02], [4.61, 0.53, 34.47], [2.8, 8.54, 33.46], [1.09, 7.03, 32.81], [1.09, 9.45, 32.2], [6.14, 1.2, 31.78], [1.15, 7.86, 30.48], [2.68, 9.47, 29.97], [6.39, 2.11, 29.6], [4.56, 0.93, 28.8], [8.07, 2.96, 41.37], [-0.58, 4.38, 41.07], [-0.58, 6.86, 40.44], [8.07, 5.4, 40.04], [-0.58, 3.64, 38.9], [8.07, 2.15, 38.43], [8.07, 4.61, 37.77], [-0.58, 6.12, 37.23], [8.07, 2.97, 36.23], [-0.58, 4.49, 35.68], [-0.58, 6.94, 35.02], [8.07, 5.42, 34.47], [-0.58, 3.68, 33.44], [8.05, 2.14, 32.88], [8.01, 4.59, 32.35], [-0.56, 5.93, 31.5], [8.25, 3.4, 30.5], [-0.2, 4.42, 29.64], [-0.51, 6.81, 29.34], [8.02, 5.43, 28.9], [-2.31, 7.85, 41.37], [-0.58, 9.27, 41.07], [2.88, 1.97, 40.44], [1.15, 0.51, 40.04], [-0.58, 8.53, 38.9], [-2.31, 7.04, 38.43], [-2.31, 9.5, 37.77], [2.88, 1.23, 37.23], [-2.31, 7.87, 36.23], [-0.58, 9.38, 35.68], [2.88, 2.05, 35.02], [1.15, 0.53, 34.47], [-0.54, 8.54, 33.5], [-2.2, 7.0, 32.83], [-2.18, 9.4, 32.25], [2.88, 1.1, 31.49], [-2.23, 7.8, 30.51], [-0.57, 9.28, 29.68], [2.55, 1.9, 29.36], [0.83, 0.54, 28.74], [4.61, 2.96, 41.37], [6.34, 4.38, 41.07], [6.34, 6.86, 40.44], [4.61, 5.4, 40.04], [6.34, 3.64, 38.9], [4.61, 2.15, 38.43], [4.61, 4.61, 37.77], [6.34, 6.12, 37.23], [4.61, 2.97, 36.23], [6.34, 4.49, 35.68], [6.34, 6.94, 35.02], [4.61, 5.42, 34.47], [6.27, 3.63, 33.42], [4.46, 2.14, 32.85], [4.55, 4.59, 32.21], [6.33, 6.11, 31.8], [4.43, 3.08, 30.4], [6.3, 4.51, 30.23], [6.19, 6.9, 29.61], [4.57, 5.35, 28.96], [4.61, 7.85, 41.37], [6.34, 9.27, 41.07], [-0.58, 1.97, 40.44], [8.07, 0.51, 40.04], [6.34, 8.53, 38.9], [4.61, 7.04, 38.43], [4.61, 9.5, 37.77], [9.8, 1.23, 37.23], [4.61, 7.87, 36.23], [6.34, 9.38, 35.68], [-0.58, 2.05, 35.02], [8.07, 0.53, 34.47], [6.42, 8.51, 33.43], [4.57, 7.08, 32.91], [4.6, 9.51, 32.37], [9.95, 1.09, 32.1], [4.59, 8.04, 30.67], [6.48, 9.35, 30.31], [-0.38, 2.01, 30.01], [8.1, 0.91, 30.46]], "relaxed_positions_A": [[2.89, 2.3, 6.63], [6.27, 4.74, 6.98], [4.39, 2.21, 7.39], [6.03, 1.92, 6.73], [2.37, 5.06, 7.41], [-0.4, 4.88, 7.34], [1.13, 3.18, 7.5], [0.95, 6.58, 7.82], [4.17, 7.96, 8.03], [7.53, 1.71, 7.72], [9.15, 1.07, 7.62], [2.61, 8.51, 7.74], [7.46, 6.0, 8.08], [4.8, 3.78, 8.16], [4.73, 6.34, 7.96], [7.62, 3.45, 8.17], [0.26, 8.62, 8.7], [1.24, 1.22, 8.71], [10.16, 0.24, 8.91], [-1.57, 4.86, 8.76], [3.47, 4.93, 8.84], [1.76, 9.61, 8.95], [6.73, 1.01, 9.18], [5.3, 8.72, 9.09], [2.34, 3.56, 9.52], [-0.52, 6.25, 9.59], [-0.54, 3.62, 9.71], [2.37, 6.26, 9.69], [-2.57, 8.49, 9.78], [4.19, 1.4, 9.18], [6.21, 6.73, 9.82], [6.19, 3.14, 9.98], [2.49, 1.82, 9.75], [-0.86, 7.96, 9.85], [4.67, 4.9, 10.39], [7.5, 4.93, 10.42], [2.14, 9.02, 10.64], [9.82, 0.8, 10.63], [0.88, 4.87, 10.93], [7.76, 0.02, 11.06], [2.6, 7.35, 11.04], [9.49, 2.49, 10.99], [4.29, 7.56, 11.44], [7.8, 2.3, 11.46], [-0.49, 8.42, 11.56], [2.28, 1.38, 11.47], [4.28, 0.58, 12.07], [-2.61, 9.16, 11.99], [7.79, 5.51, 12.04], [4.31, 4.3, 12.01], [5.27, 2.79, 12.04], [6.8, 6.98, 12.07], [0.14, 3.12, 12.27], [1.59, 6.66, 12.27], [-0.89, 5.78, 12.41], [2.62, 4.0, 12.41], [5.65, 9.19, 12.93], [6.45, 0.59, 12.93], [6.92, 2.45, 13.1], [1.73, 2.45, 13.1], [5.19, 7.34, 13.1], [0.0, 7.34, 13.1], [4.72, 5.48, 13.27], [7.38, 4.3, 13.27], [0.89, 8.89, 13.79], [0.84, 0.89, 13.79], [3.32, 1.77, 13.93], [-1.59, 8.01, 13.93], [8.51, 2.06, 14.1], [3.6, 7.72, 14.1], [-0.86, 4.28, 14.16], [2.59, 5.5, 14.16], [2.59, 9.17, 14.16], [9.51, 0.61, 14.16], [0.47, 6.26, 14.62], [1.26, 3.52, 14.62], [6.08, 7.16, 14.79], [6.02, 2.62, 14.79], [2.59, 0.0, 15.22], [6.05, 4.89, 15.22], [7.78, 7.34, 15.22], [4.32, 2.45, 15.22], [8.18, 5.67, 15.65], [3.92, 4.11, 15.65], [9.21, 0.08, 15.82], [2.9, 9.7, 15.82], [4.32, 7.95, 16.28], [7.78, 1.83, 16.28], [0.86, 3.06, 16.28], [0.86, 6.72, 16.28], [2.57, 6.26, 16.34], [-0.84, 3.52, 16.34], [4.02, 1.28, 16.51], [-2.29, 8.51, 16.51], [1.17, 1.36, 16.65], [0.56, 8.42, 16.65], [7.05, 3.83, 17.17], [5.05, 5.95, 17.17], [3.46, 4.89, 17.34], [5.19, 0.0, 17.34], [0.0, 0.0, 17.34], [-1.73, 4.89, 17.34], [-0.14, 5.95, 17.51], [1.87, 3.83, 17.51], [5.75, 8.42, 18.03], [6.35, 1.36, 18.03], [2.9, 8.51, 18.17], [9.21, 1.28, 18.17], [4.35, 3.52, 18.34], [7.75, 6.26, 18.34], [2.59, 1.83, 18.4], [-0.86, 7.95, 18.4], [6.05, 6.72, 18.4], [6.05, 3.06, 18.4], [-2.29, 9.7, 18.86], [4.02, 0.08, 18.86], [-1.26, 4.11, 19.03], [2.99, 5.67, 19.03], [4.32, 9.78, 19.46], [0.86, 4.89, 19.46], [-0.86, 2.45, 19.46], [2.59, 7.34, 19.46], [0.84, 2.62, 19.88], [0.89, 7.16, 19.88], [6.45, 3.52, 20.05], [5.65, 6.26, 20.05], [7.78, 5.5, 20.51], [4.32, 4.28, 20.51], [4.32, 0.61, 20.51], [-2.59, 9.17, 20.51], [-1.59, 7.72, 20.57], [3.32, 2.06, 20.57], [3.6, 8.01, 20.74], [8.51, 1.77, 20.74], [6.02, 0.89, 20.88], [6.08, 8.89, 20.88], [2.2, 4.3, 21.41], [-0.47, 5.48, 21.41], [0.0, 7.34, 21.57], [5.19, 7.34, 21.57], [1.73, 2.45, 21.57], [6.92, 2.45, 21.57], [1.26, 0.59, 21.74], [0.47, 9.19, 21.74], [7.81, 3.99, 22.26], [4.29, 5.78, 22.26], [6.79, 6.67, 22.38], [5.32, 3.11, 22.39], [1.59, 6.97, 22.58], [0.14, 2.79, 22.58], [2.6, 9.13, 22.61], [9.51, 0.62, 22.64], [-0.85, 4.25, 22.61], [2.58, 5.52, 22.65], [7.38, 1.36, 23.11], [4.71, 8.39, 23.12], [2.63, 2.28, 23.23], [-0.87, 7.55, 23.27], [6.05, 4.88, 23.66], [2.56, 0.02, 23.64], [4.31, 2.48, 23.69], [-2.57, 7.32, 23.67], [4.66, 0.79, 24.11], [-2.99, 8.98, 24.09], [2.33, 5.02, 24.32], [-0.52, 4.83, 24.21], [0.95, 3.11, 24.81], [0.83, 6.72, 24.87], [4.31, 7.93, 24.78], [7.79, 1.81, 24.78], [9.48, 1.31, 24.84], [2.61, 8.39, 24.87], [7.44, 6.11, 24.9], [4.72, 3.61, 24.98], [4.61, 6.26, 25.19], [7.48, 3.51, 25.13], [0.26, 8.73, 25.93], [1.71, 1.02, 25.63], [-3.32, 9.78, 25.77], [-1.62, 4.88, 25.74], [3.43, 4.88, 25.86], [5.14, 0.02, 25.66], [6.71, 0.94, 25.92], [5.34, 8.71, 26.02], [2.55, 3.38, 26.33], [-0.78, 6.39, 26.26], [-0.46, 3.65, 26.46], [2.01, 5.93, 26.8], [-2.55, 8.44, 26.79], [4.44, 1.25, 27.01], [6.32, 6.77, 26.74], [6.07, 3.13, 26.88], [2.67, 1.79, 26.96], [-0.88, 7.92, 27.13], [4.7, 4.92, 27.33], [7.61, 4.96, 27.32], [-0.22, 0.91, 27.45], [7.92, 0.05, 27.72], [-0.83, 2.71, 27.84], [7.84, 2.21, 27.83], [1.12, 2.92, 41.4], [2.85, 4.35, 41.1], [2.85, 6.82, 40.47], [1.12, 5.37, 40.06], [2.85, 3.61, 38.93], [1.12, 2.11, 38.46], [1.12, 4.58, 37.8], [2.85, 6.09, 37.26], [1.12, 2.94, 36.26], [2.85, 4.46, 35.71], [2.85, 6.9, 35.05], [1.12, 5.39, 34.5], [2.89, 3.69, 33.52], [1.24, 2.16, 32.99], [1.17, 4.62, 32.31], [2.85, 6.11, 31.65], [1.3, 3.02, 30.84], [2.62, 4.59, 29.92], [3.0, 6.99, 29.52], [1.37, 5.85, 28.34], [1.12, 7.81, 41.4], [2.85, 9.24, 41.1], [6.3, 1.93, 40.47], [4.57, 0.48, 40.06], [2.85, 8.5, 38.93], [1.12, 7.0, 38.46], [1.12, 9.47, 37.8], [6.3, 1.2, 37.26], [1.12, 7.83, 36.26], [2.85, 9.35, 35.71], [6.31, 2.01, 35.05], [4.58, 0.49, 34.5], [2.79, 8.51, 33.47], [1.08, 7.0, 32.88], [1.06, 9.41, 32.23], [6.1, 1.16, 31.78], [1.1, 7.8, 30.55], [2.56, 9.45, 29.94], [6.39, 2.1, 29.61], [4.55, 0.96, 28.78], [8.03, 2.92, 41.4], [-0.61, 4.35, 41.1], [-0.61, 6.82, 40.47], [8.03, 5.37, 40.06], [-0.61, 3.61, 38.93], [8.03, 2.11, 38.46], [8.03, 4.58, 37.8], [-0.61, 6.09, 37.26], [8.04, 2.94, 36.26], [-0.61, 4.46, 35.71], [-0.61, 6.9, 35.05], [8.03, 5.39, 34.5], [-0.62, 3.65, 33.45], [7.98, 2.09, 32.9], [7.97, 4.56, 32.37], [-0.61, 5.93, 31.53], [8.24, 3.4, 30.5], [-0.2, 4.43, 29.65], [-0.56, 6.81, 29.35], [8.03, 5.4, 28.91], [-2.34, 7.81, 41.4], [-0.61, 9.24, 41.1], [2.85, 1.93, 40.47], [1.12, 0.48, 40.06], [-0.61, 8.5, 38.93], [-2.34, 7.0, 38.46], [-2.34, 9.47, 37.8], [2.85, 1.2, 37.26], [-2.34, 7.83, 36.26], [-0.61, 9.35, 35.71], [2.85, 2.01, 35.05], [1.12, 0.49, 34.5], [-0.59, 8.51, 33.51], [-2.26, 6.96, 32.88], [-2.23, 9.37, 32.28], [2.84, 1.09, 31.53], [-2.25, 7.83, 30.52], [-0.53, 9.3, 29.68], [2.56, 1.91, 29.39], [0.85, 0.48, 28.81], [4.58, 2.92, 41.4], [6.3, 4.35, 41.1], [6.3, 6.82, 40.47], [4.57, 5.37, 40.06], [6.3, 3.61, 38.93], [4.58, 2.11, 38.46], [4.58, 4.58, 37.8], [6.3, 6.09, 37.26], [4.58, 2.94, 36.26], [6.31, 4.46, 35.71], [6.31, 6.9, 35.05], [4.58, 5.39, 34.5], [6.24, 3.6, 33.46], [4.45, 2.1, 32.9], [4.55, 4.55, 32.23], [6.3, 6.1, 31.78], [4.42, 3.12, 30.34], [6.29, 4.51, 30.21], [6.19, 6.91, 29.63], [4.55, 5.35, 28.96], [4.58, 7.81, 41.4], [6.3, 9.24, 41.1], [-0.61, 1.93, 40.47], [8.03, 0.48, 40.06], [6.3, 8.5, 38.93], [4.58, 7.0, 38.46], [4.58, 9.47, 37.8], [9.76, 1.2, 37.26], [4.58, 7.83, 36.26], [6.31, 9.35, 35.71], [-0.61, 2.01, 35.05], [8.03, 0.49, 34.5], [6.38, 8.48, 33.47], [4.55, 7.02, 32.94], [4.59, 9.45, 32.39], [9.9, 1.05, 32.14], [4.53, 8.01, 30.67], [6.4, 9.34, 30.31], [-0.42, 1.99, 30.04], [8.04, 0.88, 30.5]], "largest_force_eV_per_A": 0.058}, "notes_on_the_results": {"warnings": ["Y₃Al₅O₁₂'s bare levels, and so the dipole, are those of its partly filled plane, and may be far from a real surface's. So may the line-up, where the crystals hardly bond.", "The joined cell has rearranged, moving an atom of Si in NiSi by 1.6 Å, and another search could end elsewhere.", "Alone, the slab of Y₃Al₅O₁₂ has rearranged, moving an atom of O by 2.8 Å. Its bare levels are that slab's, and the work is measured against it.", "The method joins the film to the table's slab again only where under 0.5 J/m² of work is left, so this joined cell is the search's own, and may not be the lowest. A lower one would have a higher work, and could have another line-up and dipole.", "The comparison with measurements had each search's own bare slabs and joined cell, so it doesn't test a work that is found this way."]}, "run_times": ["structure search with the learned potential PET-MAD and D3 (320 atoms): 1,440 s on 16 vCPUs (AMD EPYC).", "r²SCAN+rVV10 potentials and edges of a bulk crystal in our DFT code (80 atoms): 13 s on 16 vCPUs (AMD EPYC).", "HSE06 band edges of a bulk crystal in our DFT code (80 atoms): 28 s on 60 vCPUs (AMD EPYC).", "r²SCAN+rVV10 relaxation of a slab in our DFT code, 3 runs (120 to 320 atoms): 156 to 1,505 s each on 16 vCPUs (AMD EPYC, Intel Xeon).", "r²SCAN+rVV10 single point of a slab in our DFT code (320 atoms): 930 s on 60 vCPUs (Intel Xeon).", "r²SCAN+rVV10 single point of a slab in our DFT code, 2 runs (120 to 200 atoms): 224 to 327 s each on 16 vCPUs (AMD EPYC, Intel Xeon).", "r²SCAN+rVV10 single point of the table's slab in our DFT code (200 atoms): 424 s on 16 vCPUs (Intel Xeon).", "HSE06 band edges of Y₃Al₅O₁₂, at listed points and over the zone, in our DFT code (80 atoms): 61 s on 16 vCPUs (AMD EPYC)."]}